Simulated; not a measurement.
{"reaction": "Nb((CH3)3CN)(N(CH3)2)3 + NH3 → Nb((CH3)3CNH)(N(CH3)2)3(NH2)", "what": "Addition in the gas: the H–NH2 bond of NH3 adds across Nb=(CH3)3CN, with NH2 going to Nb.", "abbreviations": {"(CH3)3CN": "tert-butylimido, bound by N"}, "about": "One reaction of two uncharged molecules in the gas. The first is a precursor for atomic layer or chemical vapour deposition, a fragment of one or the product of its earlier exchanges, and the other a co-reactant, etchant, by-product or radical that it may meet. Such reactions run where doses overlap, and are only analogues of those on a surface. The reaction was listed by rule, so the same pair may react faster in another way, and its molecules may never have been made. Each is taken as a monomer, though some, such as BH3 and many of Al's, dimerise. Formulas show which atoms are joined, and no multiple bonds.", "method": {"program": "PySCF 2.15.1, in Gaussian basis sets with density fitting. Elements beyond Kr have scalar-relativistic core potentials, and lighter ones no relativity.", "search": "The learned potential OrbMol-v2 searched each molecule's shapes, conformers and spins. It sought the path from random guesses with the bonds half made, and by drawing the free molecules together, and followed each saddle down on both sides. Isomers of one complex are taken to interconvert freely.", "structures": "The lowest few forms of each molecule and the lowest path's saddles were relaxed in ωB97X-D3(BJ), in def2-TZVP with def2-SVP on C and H. So were that path's intermediates, and the reactants' complex and the deepest one where the potential binds them by over 34 kJ/mol, in one whole spin. That functional also gave the harmonic vibrations (by finite differences), the dipoles, the Mayer bond orders and the Hirshfeld charges, whose free atoms are spherical, spin-restricted Hartree–Fock ones.", "energies": "Single points on those structures in def2-TZVPD, with no counterpoise correction. ωB97M-V is the main method, and each molecule has the spin that is lowest in it. Open shells are unrestricted, and so is a singlet saddle, pair's complex or molecule with a partly filled d shell, where ωB97X-D3(BJ) finds that lower. Those states were tested for stability only in that functional, from which the others start. The d⁰ molecules of Cr, Ru and Os were tested too, unless a doubt says otherwise, but are taken as open shells only where all four functionals prefer that by 8 kJ/mol or more, since exact exchange favours it. Other singlet molecules are restricted and untested. r²SCAN has no exact exchange, and usually puts barriers too low. Spin–orbit coupling is left out, but for the levels of free O, OH and halogen atoms, which are from separate first-order PBE0 runs in our DFT code.", "thermal_terms": "Ideal gases at 1 bar, of rigid rotors with unscaled harmonic vibrations, each in one conformer. The entropy of modes under about 100 cm⁻¹ is damped by Grimme's formula. All the methods share these terms.", "rates": "Transition-state theory from the free reactants over each saddle, with Eckart's tunnelling. That is in series with their meeting, as hard spheres 5 Å across, and with the products' parting, by detailed balance with such a meeting (or for a single product, with its falling apart at kT/h). They're forward rates, in the limit of high pressure, with any complex in a steady state. An error of 10 kJ/mol changes one eightfold at 300 °C. The shared entropies' error can be tenfold too, and isn't in the spread."}, "known_errors": ["Against measurements on small molecules, ωB97M-V missed three of our five marks. Its reaction enthalpies are off by 7 kJ/mol on average (8%) in 27 cases with no transition metal, which passed, and by 20 (24%) in 14 with one, which missed. Its 16 rates of abstraction are off threefold on average, which passed. Its 12 other rates are off twentyfold, and their changes between like cases by 106%, which missed. The worst are its only two of transition metals: Ti(NMe2)4 with NH3 is ten million times too slow, for no known reason, and Fe(CO)4 with H2, which changes spin, 20,000 times too fast. Its 20 activation energies are off by 7 kJ/mol (42%), which missed. In that order CCSD(T), which lacks that Ti case, is off by 6%, 16%, elevenfold, eightfold and 21%. Four more cases have no calculated rate. Nearly all the rates are of silanes and germanes, and none is of Mo, W, Ru, Rh or Ir, nor of an exchange between centres, a silylation, an addition to an oxo or a transfer of O.", "In 47 random cases with a rate, most of them small, a separate search from other random starts gave one over ten times higher in 1 (2%), by 300,000 times, and over ten times lower in 2.", "DFT refines only the potential's lowest saddle for a stage, unless that fails. "], "molecules": {"Nb((CH3)3CN)(N(CH3)2)3": {"spin": "singlet", "charges_e": ["Nb +0.78"], "dipole_D": 0.88, "symmetry_number": 3}, "NH3": {"spin": "singlet", "reacting_bonds": ["H–N 1.01 Å, order 1.00"], "dipole_D": 1.7, "symmetry_number": 3}, "Nb((CH3)3CNH)(N(CH3)2)3(NH2)": {"spin": "singlet", "reacting_bonds": ["Nb–N 2.01 Å, order 1.17", "H–N 1.01 Å, order 0.94"], "charges_e": ["Nb +0.85"], "dipole_D": 0.64, "symmetry_number": 1}}, "the_parted_bond_in_the_product": "H–N 2.46 Å, order 0.00", "reaction_enthalpy_at_298_K_kJ_mol": {"ωB97M-V": -15.0, "PW6B95-D3(BJ)": -8.3, "PBE0-D3(BJ)": -11.3, "r²SCAN-D4": -21.6, "range": "13.3 kJ/mol, 95% of their mean size", "signs": "agree"}, "of_which_zero_point_kJ_mol": 10.6, "reaction_entropy_at_298_K_J_mol_K": -159.2, "ωB97M-V_reaction_free_energy_at_1_bar_kJ_mol": {"100 °C": 44.1, "200 °C": 59.3, "300 °C": 74.2, "400 °C": 88.7}, "paths": [{"whole_spin": "singlet", "tries": 224, "path": "The lowest found. A lower one may exist.", "stages": [{"saddle_between": "the reactants' complex and the product, by descents on the potential, whose saddle is like this one", "imaginary_mode_cm-1": "1527i", "enthalpy_over_the_free_reactants_at_298_K_kJ_mol": {"ωB97M-V": 73.7, "PW6B95-D3(BJ)": 79.0, "PBE0-D3(BJ)": 67.0, "r²SCAN-D4": 58.2, "range": "20.8 kJ/mol, 30% of their mean size", "signs": "agree"}, "of_which_zero_point_kJ_mol": -4.4, "entropy_at_298_K_J_mol_K": -150.2, "parting": ["H–N 1.37 Å, order 0.39"], "forming": ["Nb–N 2.34 Å, order 0.59", "H–N 1.24 Å, order 0.44"], "other_bonds_between_the_two": ["Nb–H 2.15 Å, order 0.18"], "charge_on_the_first_reactants_atoms_e": 0.14, "structure_Å": "Nb 0.00 0.00 0.00; C -0.01 3.00 -2.03; H 0.15 3.87 -2.68; H 0.26 3.28 -1.00; H -1.08 2.74 -2.05; C 0.84 1.81 -2.49; C 0.46 1.44 -3.94; H -0.60 1.17 -4.00; H 1.05 0.57 -4.28; H 0.65 2.28 -4.63; C 2.33 2.17 -2.42; H 2.60 2.42 -1.38; H 2.57 3.03 -3.06; H 2.95 1.31 -2.73; N 0.59 0.66 -1.65; C -2.48 -1.23 1.14; H -3.50 -0.81 1.18; H -1.95 -0.86 2.03; H -2.57 -2.33 1.24; N -1.79 -0.85 -0.07; C -2.48 -1.28 -1.27; H -1.92 -0.96 -2.17; H -2.57 -2.39 -1.30; H -3.50 -0.86 -1.33; C 1.19 -0.75 2.66; H 0.13 -0.58 2.90; H 1.42 -1.81 2.88; H 1.79 -0.12 3.34; N 1.46 -0.42 1.27; C 2.86 -0.59 0.92; H 3.03 -0.32 -0.13; H 3.51 0.04 1.55; H 3.19 -1.64 1.05; C -1.95 2.19 0.92; H -2.41 2.31 1.92; H -2.61 1.55 0.31; H -1.93 3.19 0.45; N -0.62 1.62 1.01; C 0.24 2.47 1.82; H 0.34 3.48 1.38; H -0.18 2.60 2.84; H 1.24 2.03 1.91; N 0.79 -1.77 -1.32; H 0.87 -0.53 -1.89; H 1.63 -2.26 -1.06; H 0.14 -2.46 -1.69"}]}], "rates": {"°C": [100, 200, 300, 400], "log10_rate_constant_cm3_per_molecule_and_s": {"ωB97M-V": [-23.8, -21.7, -20.2, -19.2], "PW6B95-D3(BJ)": [-24.5, -22.3, -20.7, -19.6], "PBE0-D3(BJ)": [-22.8, -21.0, -19.6, -18.6], "r²SCAN-D4": [-21.6, -20.0, -18.8, -17.9], "range": [2.9, 2.3, 1.9, 1.7]}, "ωB97M-V_log10_chance_per_collision": [-14.5, -12.5, -11.1, -10.0], "ωB97M-V_limited_at_300_°C_by": "a saddle", "ωB97M-V_tunnelling_factor_at_the_highest_saddle": [6.5, 2.9, 2.0, 1.6]}, "doubts": ["A single product has to lose its energy in collisions, so at a reactor's low pressure the rate can be far lower, or the product may fall apart in another way."], "run_times": ["search over shapes, conformers and spins, with the learned potential OrbMol-v2, 2 runs (42 to 46 atoms): 233 to 334 s each on 16 vCPUs (AMD EPYC).", "ωB97X-D3(BJ) relaxations and vibrations, and single points in four functionals, in PySCF, 2 runs (42 to 46 atoms): 8,097 to 10,401 s each on 32 vCPUs (AMD EPYC, Intel Xeon).", "search over shapes, conformers and spins, with the learned potential OrbMol-v2 (4 atoms): 12 s on 4 vCPUs (AMD EPYC).", "ωB97X-D3(BJ) relaxations and vibrations, and single points in four functionals, in PySCF (4 atoms): 16 s on 4 vCPUs (AMD EPYC).", "search for a reaction's path, with the learned potential OrbMol-v2 (46 atoms): 3,568 s on 16 vCPUs (AMD EPYC).", "ωB97X-D3(BJ) saddle search and vibrations, and single points in four functionals, in PySCF (46 atoms): 9,440 s on 32 vCPUs (AMD EPYC).", "search for a reaction's path, with the learned potential OrbMol-v2 (46 atoms): 2,468 s on 32 vCPUs (AMD EPYC)."]}